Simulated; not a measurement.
{"material": "Pm-3m Ni₃Ge(110) on Fm-3m HfO₂(110)", "family": "metals on semiconductors and insulators", "design": {"substrate": "HfO2 Fm-3m", "film": "Ni3Ge", "fit": 1}, "method": "One abrupt interface between two stoichiometric slabs in vacuum, at 0 K, with the film strained to the substrate. Indices are on the axes of each space group's standard setting. Each crystal was relaxed beforehand in r²SCAN+rVV10 in VASP. The learned potential PET-MAD ranked its faces and endings, and with D3 chose the arrangement, and but for magnetic metals and some other magnets set the film's thinning and inner displacements and each slab's far face, which DFT holds as they are. r²SCAN+rVV10 in our DFT code (PAW, 480 eV, dipole correction) relaxed up to 6 Å on each side of the interface, and the same atoms of each slab alone, for up to three pairs of endings. The values are those of the pair with the highest work of separation less the cost of its two cuts, which is the potential's less what the bare slabs gain in DFT. Band edges are those of the unstrained bulk crystals in HSE06, plus any spin–orbit shift from r²SCAN in VASP, lined up by the atoms' potentials in each slab's middle, and followed to the interface along any field there.", "check_against_measurements": {"summary": "The barriers were compared with published measurements on 249 pairs, whatever face was measured and with a pair's two barriers related by its measured gap, and were 0.45 eV off for electrons and 0.53 for holes (root mean square), with the largest misses on wide gaps. Their differences between two substrates under one metal beat predicting none, though for electrons only narrowly without the gaps of over 5 eV, but those between two metals on one substrate didn't: they were 0.44 eV off against 0.38, though 70% of those measured at 0.2 eV or more had the right sign. The works were compared with those of 62 pairs, mostly from liquid drops on ceramics or glass and then raised by 28% (the median by which the solid metals' calculated surface energies exceed their liquids' measured surface tensions), and were 0.76 J/m² too high on average, most of all on nitrides, SiC and diamond, and their differences were worse than predicting none (1.04 against 0.54 J/m²). The dipole is unchecked. Where two metals' barriers were calculated to differ by 0.65 eV or more, the measured difference was typically a third of that, so a ranking of metals is the calculation's, and may not hold in real contacts. The 25 electron barriers that were calculated at 0.6 eV or less, with 1.5 eV or more for holes, were 0.5 eV too low on average. About a fifth of the library was added after this comparison: most of its magnets, ordered alloys and semimetals, every crystal of over 24 atoms, and those with Pr, Nd or a noble gas. Eleven electron barriers with those metals, seven of them Cr's, were then 0.77 eV off, or 0.43 without Cr on BN, which was 2.2 eV too low. Three more were stopped unfinished.", "properties": {"electron barrier": {"bar": "missed, with an error in a change of substrate of 0.63 eV, against a bar of 0.40 and 1.31 for predicting no change", "least_change_taken_as_resolved": "0.65 eV"}, "hole barrier": {"bar": "missed, with an error in a change of substrate of 0.80 eV, against a bar of 0.40 and 1.71 for predicting no change", "least_change_taken_as_resolved": "0.8 eV"}}, "failed": {"a barrier's change between two metals on one substrate": "an error of 0.44 eV, against a bar of 0.40 and 0.38 for predicting no change", "work of separation": "an error in a change of 1.04 J/m², against a bar of 0.45 and 0.54 for predicting no change"}}, "known_limit": "Against measurements of liquid metals on crystals with a gap, this method's works of separation did worse than predicting no change. They are those of ideal, clean faces, and can be many times the measured ones, above all on diamond, SiC and nitrides. Our DFT code often warns that a k-mesh, which is shifted off Γ, lacks the crystal's symmetry. For 107 bulk crystals with that warning, the HSE06 gaps were within 0.1 eV of VASP's. Its effect on the slabs is untested.", "warnings": ["Nothing tests how far the two crystals would react in time, or whether this interface could be grown. Other faces, endings or oxygen contents can give very different values."], "substrate": {"formula": "HfO2", "space_group": "Fm-3m", "lattice_lengths_A": [5.038, 5.038, 5.038], "face": "(110)", "cells_in_the_ending": 1, "outer_planes_before_relaxing": "HfO₂, HfO₂ at 1.8 Å", "on_the_relaxed_bare_face": "each element's outermost atom lies at a depth of 0.0 Å for O and 0.3 Å for Hf", "hse06_gap_eV": 5.43, "r2scan_rvv10_gap_without_spin_orbit_coupling_eV": 4.29, "spin_orbit_coupling_included": true, "bare_ionisation_energy_eV": 6.61, "bare_electron_affinity_eV": 1.18}, "film": {"formula": "Ni3Ge", "space_group": "Pm-3m", "lattice_lengths_A": [3.523, 3.523, 3.523], "face": "(110)", "cells_in_the_ending": 1, "outer_planes_before_relaxing": "Ni₂, NiGe at 1.2 Å, Ni₂ at 2.5 Å", "on_the_relaxed_bare_face": "each element's outermost atom lies at a depth of 0.0 Å for Ni and 1.0 Å for Ge", "note": "The lattice lengths are the unstrained crystal's, and the bare levels the strained film's.", "bare_work_function_eV": 4.3}, "fit": "1 cell of Ni₃Ge(110) on 1 of HfO₂(110), with [001] along [1-10], in 17.9 Å² and 53 atoms; the film is strained by +1.1% and +1.1% in the plane and −0.6% along its normal", "values": {"electron_barrier_eV": 2.05, "hole_barrier_eV": 3.39, "work_of_separation_J_per_m2": 2.85, "shortest_distance_across_A": 1.91, "interface_dipole_eV": 1.08}, "standard_errors": {}, "definitions": {"electron_barrier_eV": "The substrate's conduction edge less the Fermi level.", "hole_barrier_eV": "The Fermi level less the substrate's valence edge.", "work_of_separation_J_per_m2": "The energy to part the interface into two relaxed slabs, with the film still strained.", "shortest_distance_across_A": "The shortest distance between an atom of the substrate and one of the film.", "interface_dipole_eV": "How far joining raises the film's levels against the substrate's, from where a common vacuum level puts them."}, "search": ["the learned potential PET-MAD, with D3's dispersion, relaxed 32 placings of 2 pairs of endings, and has a work of separation of 2.95 J/m² for this one", "HfO₂ ends, before relaxing and in one cell of its face, in HfO₂, HfO₂ at 1.8 Å", "Ni₃Ge ends, before relaxing and in one cell of its face, in Ni₂, NiGe at 1.2 Å, Ni₂ at 2.5 Å"], "other_endings": ["in the same DFT with Ni₃Ge ending in NiGe, Ni₂ at 1.2 Å, NiGe at 2.5 Å, which ranks 1.13 J/m² behind: electron barrier 1.83 eV, hole barrier 3.61 eV, dipole +1.72 eV and work of separation 1.71 J/m², with a bare work function of 4.72 eV for Ni₃Ge and Ge–O nearest across (its joined cell's furthest atom, of O, moved 0.17 Å)"], "bonding": "shortest distance across 1.91 Å (Ni–O, the film's atom first); contacts within 1.17 times their covalent radii and 0.7 Å of both atoms' shortest: Ni–O 11.1 per nm² at 1.91–1.92 Å, Ni–Hf 5.6 per nm² at 3.13 Å", "structure": {"cell_A": [[3.562, 0.0, 0.0], [0.0, 5.038, 0.0], [0.0, 0.0, 44.8]], "symbols": "Hf O O Hf O O Hf O O Hf O O Hf O O Hf O O Hf O O Hf O O Hf O O Hf O O Hf O O Ni Ge Ni Ni Ni Ge Ni Ni Ni Ge Ni Ni Ni Ge Ni Ni Ni Ge Ni Ni", "substrate_atoms": 33, "positions_from_the_learned_potential_A": [[0.0, 5.03, 7.32], [1.78, 1.21, 7.07], [1.78, 3.82, 7.06], [1.78, 2.52, 8.72], [0.0, 3.76, 8.89], [0.0, 1.26, 8.89], [3.56, 0.0, 10.74], [1.78, 1.26, 10.67], [1.78, 3.78, 10.67], [1.78, 2.52, 12.46], [0.0, 3.78, 12.46], [3.56, 1.26, 12.46], [0.0, 0.0, 14.24], [1.78, 1.26, 14.24], [1.78, 3.78, 14.24], [1.78, 2.52, 16.02], [0.0, 3.78, 16.02], [0.0, 1.26, 16.02], [0.0, 0.0, 17.8], [1.78, 1.26, 17.8], [1.78, 3.78, 17.8], [1.78, 2.52, 19.58], [0.0, 3.78, 19.58], [0.0, 1.26, 19.58], [0.0, 0.02, 21.31], [1.78, 1.38, 21.38], [1.78, 3.89, 21.4], [1.78, 2.51, 23.2], [3.56, 3.69, 23.18], [3.56, 1.18, 23.15], [0.0, 5.03, 24.83], [1.78, 1.29, 24.94], [1.78, 3.84, 24.95], [0.01, 0.05, 37.7], [0.01, 2.57, 37.74], [1.79, 1.33, 36.64], [1.79, 3.82, 36.64], [0.01, 2.57, 35.33], [0.01, 0.05, 35.34], [1.79, 3.83, 34.13], [1.79, 1.31, 34.13], [0.01, 0.05, 32.89], [0.01, 2.57, 32.89], [1.79, 1.31, 31.67], [1.79, 3.83, 31.67], [0.01, 2.57, 30.43], [0.01, 0.05, 30.44], [1.79, 3.83, 29.22], [1.79, 1.32, 29.21], [0.01, 0.05, 27.98], [0.01, 2.57, 27.93], [1.79, 1.31, 26.84], [1.79, 3.83, 26.85]], "relaxed_positions_A": [[0.0, 5.03, 7.32], [1.78, 1.21, 7.07], [1.78, 3.82, 7.06], [1.78, 2.52, 8.72], [0.0, 3.76, 8.89], [0.0, 1.26, 8.89], [3.56, 0.0, 10.74], [1.78, 1.26, 10.67], [1.78, 3.78, 10.67], [1.78, 2.52, 12.46], [0.0, 3.78, 12.46], [3.56, 1.26, 12.46], [0.0, 0.0, 14.24], [1.78, 1.26, 14.24], [1.78, 3.78, 14.24], [1.78, 2.52, 16.02], [0.0, 3.78, 16.02], [0.0, 1.26, 16.02], [0.0, 0.0, 17.8], [1.78, 1.26, 17.8], [1.78, 3.78, 17.8], [1.78, 2.52, 19.58], [0.0, 3.78, 19.58], [0.0, 1.26, 19.58], [0.0, 0.02, 21.34], [1.78, 1.4, 21.38], [1.78, 3.91, 21.37], [1.78, 2.51, 23.23], [3.56, 3.69, 23.16], [3.56, 1.17, 23.16], [0.0, 5.02, 24.86], [1.78, 1.29, 24.94], [1.78, 3.84, 24.93], [0.01, 0.05, 37.71], [0.01, 2.57, 37.74], [1.79, 1.33, 36.65], [1.79, 3.81, 36.65], [0.01, 2.57, 35.34], [0.01, 0.05, 35.35], [1.79, 3.83, 34.14], [1.79, 1.31, 34.14], [0.01, 0.05, 32.9], [0.01, 2.57, 32.9], [1.79, 1.3, 31.67], [1.79, 3.83, 31.67], [0.01, 2.57, 30.44], [0.01, 0.05, 30.44], [1.79, 3.82, 29.21], [1.79, 1.31, 29.21], [0.01, 0.05, 27.99], [0.01, 2.56, 27.94], [1.79, 1.3, 26.84], [1.79, 3.82, 26.85]], "largest_force_eV_per_A": 0.04}, "run_times": ["structure search with the learned potential PET-MAD and D3 (53 atoms): 172 s on 16 vCPUs (AMD EPYC).", "r²SCAN+rVV10 potentials and edges of a bulk crystal in our DFT code (3 atoms): 7 s on 16 vCPUs (Intel Xeon).", "HSE06 band edges of a bulk crystal in our DFT code (3 atoms): 8 s on 16 vCPUs (Intel Xeon).", "r²SCAN+rVV10 relaxation of a slab in our DFT code, 5 runs (20 to 53 atoms): 30 to 458 s each on 16 vCPUs (Intel Xeon).", "r²SCAN+rVV10 single point of a slab in our DFT code, 5 runs (20 to 53 atoms): 25 to 315 s each on 16 vCPUs (Intel Xeon)."]}